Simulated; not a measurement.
{"material": "P2₁/c La₂SiO₅(10-1) on Fm-3m LaN(100)", "family": "junctions of semiconductors and insulators", "design": {"substrate": "LaN", "film": "La2SiO5", "fit": 1}, "method": "One abrupt interface between two stoichiometric slabs in vacuum, at 0 K, with the film strained to the substrate. Indices are on the axes of each space group's standard setting. Each crystal was relaxed beforehand in r²SCAN+rVV10 in VASP. The learned potential PET-MAD ranked its faces and endings, and with D3 chose the arrangement, and but for magnetic metals and some other magnets set the film's thinning and inner displacements and each slab's far face, which DFT holds as they are. r²SCAN+rVV10 in our DFT code (PAW, 480 eV, dipole correction) relaxed up to 6 Å on each side of the interface, and the same atoms of each slab alone, for up to three pairs of endings. The values are those of the pair with the highest work of separation less the cost of its two cuts, which is the potential's less what the bare slabs gain in DFT. Band edges are those of the unstrained bulk crystals in HSE06, plus any spin–orbit shift from r²SCAN in VASP, lined up by the atoms' potentials in each slab's middle, and followed to the interface along any field there.", "check_against_measurements": {"summary": "The valence offsets were compared with published measurements on 103 pairs, whatever face was measured, and the conduction offsets on 40, many of them derived from measured gaps. They were 0.91 and 0.93 eV off (root mean square). Half of the valence offsets were within 0.38 eV, but 19 missed by over 1 eV, and the worst by 3.9 eV. Sorted afterwards, those with a face that is said to be made neutral by a partly filled plane, or with a warning of a field, did no better than predicting no change, and those with a gap of over 6 eV were about 1.2 eV off. The work and the dipole are unchecked. About a fifth of the library was added after this comparison: most of its magnets, ordered alloys and semimetals, every crystal of over 24 atoms, and those with Pr, Nd or a noble gas.", "properties": {"valence offset": {"bar": "missed, with a mean error in a change of 0.92 eV, against a bar of 0.35 and 1.76 for predicting no change", "least_change_taken_as_resolved": "0.95 eV"}, "conduction offset": {"bar": "missed, with a mean error in a change of 0.70 eV, against a bar of 0.35 and 1.42 for predicting no change", "least_change_taken_as_resolved": "0.95 eV"}}}, "known_limit": "Our DFT code often warns that a k-mesh, which is shifted off Γ, lacks the crystal's symmetry. For 107 bulk crystals with that warning, the HSE06 gaps were within 0.1 eV of VASP's. Its effect on the slabs is untested.", "warnings": ["Only those faces of La₂SiO₅ that have small cells were tried, so it may have one of lower energy.", "Nothing tests how far the two crystals would react in time, or whether this interface could be grown. Other faces, endings or oxygen contents can give very different values."], "caution": "Some of these results are doubtful; see the notes after them.", "substrate": {"formula": "LaN", "space_group": "Fm-3m", "lattice_lengths_A": [5.29, 5.29, 5.29], "face": "(100)", "cells_in_the_ending": 1, "outer_planes_before_relaxing": "LaN, LaN at 2.6 Å", "on_the_relaxed_bare_face": "each element's outermost atom lies at a depth of 0.0 Å for La and 0.2 Å for N", "hse06_gap_eV": 0.64, "r2scan_rvv10_gap_without_spin_orbit_coupling_eV": 0.13, "spin_orbit_coupling_included": true, "bare_ionisation_energy_eV": 3.42, "bare_electron_affinity_eV": 2.78}, "film": {"formula": "La2SiO5", "space_group": "P2_1/c", "lattice_lengths_A": [9.279, 7.502, 7.012], "face": "(10-1)", "cells_in_the_ending": 1, "outer_planes_before_relaxing": "O₂, O₃ at 0.4 Å, La₂Si at 1.0 Å, La₂Si at 1.3 Å", "on_the_relaxed_bare_face": "each element's outermost atom lies at a depth of 0.0 Å for O, 0.9 Å for La and 1.0 Å for Si", "note": "The lattice lengths are the unstrained crystal's, and the bare levels the strained film's.", "hse06_gap_eV": 6.24, "r2scan_rvv10_gap_without_spin_orbit_coupling_eV": 5.07, "spin_orbit_coupling_included": true, "bare_ionisation_energy_eV": 7.11, "bare_electron_affinity_eV": 0.86}, "fit": "2 cells of La₂SiO₅(10-1) on 10 of LaN(100), with [010] along [011], in 139.9 Å² and 372 atoms; the film is strained by −0.3% and −3.4% in the plane and +1.6% along its normal", "values": {"valence_offset_eV": -3.09, "conduction_offset_eV": 2.51, "work_of_separation_J_per_m2": 0.75, "shortest_distance_across_A": 2.4, "interface_dipole_eV": 0.59, "alignment": "straddling (type I), with the lower conduction edge in LaN and the higher valence edge in LaN"}, "standard_errors": {}, "definitions": {"valence_offset_eV": "The film's valence edge less the substrate's.", "conduction_offset_eV": "The film's conduction edge less the substrate's.", "work_of_separation_J_per_m2": "The energy to part the interface into two relaxed slabs, with the film still strained.", "shortest_distance_across_A": "The shortest distance between an atom of the substrate and one of the film.", "interface_dipole_eV": "How far joining raises the film's levels against the substrate's, from where a common vacuum level puts them."}, "search": ["the learned potential PET-MAD, with D3's dispersion, relaxed 32 placings, and has a work of separation of 0.92 J/m² for this one", "LaN ends, before relaxing and in one cell of its face, in LaN, LaN at 2.6 Å", "La₂SiO₅ ends, before relaxing and in one cell of its face, in O₂, O₃ at 0.4 Å, La₂Si at 1.0 Å, La₂Si at 1.3 Å"], "other_endings": [], "bonding": "shortest distance across 2.40 Å (La–N, the film's atom first); contacts within 1.17 times their covalent radii and 0.7 Å of both atoms' shortest: La–N 2.1 per nm² at 2.40–2.86 Å, O–La 7.1 per nm² at 2.50–3.01 Å, Si–La 0.7 per nm² at 3.25 Å, La–La 1.4 per nm² at 3.35–3.90 Å", "structure": {"cell_A": [[7.481, 0.0, 0.0], [0.0, 18.703, 0.0], [0.0, 0.0, 56.0]], "symbols": "La N La N La N La N La N La N La N La N La N La N La N La N La N La N La N La N La N La N La N La N La N La N La N La N La N La N La N La N La N La N La N La N La N La N La N La N La N La N La N La N La N La N La N La N La N La N La N La N La N La N La N La N La N La N La N La N La N La N La N La N La N La N La N La N La N La N La N La N La N La N La N La N La N La N La N La N La N La N La N La N La N La N La N La N La N La N La N La N La N La N O O O O O La La Si Si La La O O O O O O O O O O La La Si Si La La O O O O O O O O O O La La Si Si La La O O O O O O O O O O La La Si Si La La O O O O O O O O O O La La Si Si La La O O O O O O O O O O La La Si Si La La O O O O O O O O O O La La Si Si La La O O O O O O O O O O La La Si Si La La O O O O O O O O O O La La Si Si La La O O O O O O O O O O La La Si Si La La O O O O O O O O O O La La Si Si La La O O O O O O O O O O La La Si Si La La O O O O O", "substrate_atoms": 180, "positions_from_the_learned_potential_A": [[0.0, 0.0, 7.35], [1.86, 1.86, 7.44], [1.87, 1.87, 9.88], [7.48, 0.0, 9.8], [0.0, 0.0, 12.47], [1.87, 1.87, 12.47], [1.87, 1.87, 15.12], [0.0, 0.0, 15.12], [0.0, 0.0, 17.76], [1.87, 1.87, 17.76], [1.87, 1.87, 20.41], [0.0, -0.0, 20.41], [0.0, 0.0, 23.05], [1.87, 1.87, 23.05], [1.91, 1.87, 25.63], [7.44, 18.65, 25.63], [0.14, 18.61, 28.2], [1.88, 1.7, 28.02], [0.0, 3.74, 7.35], [1.86, 5.6, 7.44], [1.87, 5.61, 9.88], [7.48, 3.74, 9.8], [0.0, 3.74, 12.47], [1.87, 5.61, 12.47], [1.87, 5.61, 15.12], [-0.0, 3.74, 15.12], [-0.0, 3.74, 17.76], [1.87, 5.61, 17.76], [1.87, 5.61, 20.41], [0.0, 3.74, 20.41], [-0.0, 3.74, 23.05], [1.87, 5.61, 23.05], [1.85, 5.57, 25.64], [7.47, 3.7, 25.68], [0.1, 3.54, 28.29], [1.72, 5.46, 28.04], [0.0, 7.48, 7.35], [1.86, 9.34, 7.44], [1.87, 9.35, 9.88], [7.48, 7.48, 9.8], [0.0, 7.48, 12.47], [1.87, 9.35, 12.47], [1.87, 9.35, 15.12], [-0.0, 7.48, 15.12], [-0.0, 7.48, 17.76], [1.87, 9.35, 17.76], [1.87, 9.35, 20.41], [0.0, 7.48, 20.41], [-0.0, 7.48, 23.05], [1.87, 9.35, 23.05], [1.86, 9.39, 25.63], [7.46, 7.47, 25.71], [0.08, 7.39, 28.24], [1.9, 9.41, 28.11], [0.0, 11.22, 7.35], [1.86, 13.08, 7.44], [1.87, 13.09, 9.88], [7.48, 11.22, 9.8], [0.0, 11.22, 12.47], [1.87, 13.09, 12.47], [1.87, 13.09, 15.12], [-0.0, 11.22, 15.12], [-0.0, 11.22, 17.76], [1.87, 13.09, 17.76], [1.87, 13.09, 20.41], [0.0, 11.22, 20.41], [-0.0, 11.22, 23.05], [1.87, 13.09, 23.05], [1.85, 13.09, 25.59], [0.04, 11.21, 25.62], [0.1, 11.31, 28.22], [1.65, 13.19, 28.02], [0.0, 14.96, 7.35], [1.86, 16.82, 7.44], [1.87, 16.83, 9.88], [7.48, 14.97, 9.8], [0.0, 14.96, 12.47], [1.87, 16.83, 12.47], [1.87, 16.83, 15.12], [-0.0, 14.96, 15.12], [-0.0, 14.96, 17.76], [1.87, 16.83, 17.76], [1.87, 16.83, 20.41], [0.0, 14.96, 20.41], [-0.0, 14.96, 23.05], [1.87, 16.83, 23.05], [1.85, 16.81, 25.6], [7.42, 15.04, 25.62], [7.35, 14.94, 28.2], [2.03, 16.91, 28.01], [3.74, 0.0, 7.35], [5.6, 1.86, 7.44], [5.61, 1.87, 9.88], [3.74, 0.0, 9.8], [3.74, 0.0, 12.47], [5.61, 1.87, 12.47], [5.61, 1.87, 15.12], [3.74, -0.0, 15.12], [3.74, -0.0, 17.76], [5.61, 1.87, 17.76], [5.61, 1.87, 20.41], [3.74, -0.0, 20.41], [3.74, -0.0, 23.05], [5.61, 1.87, 23.05], [5.65, 1.86, 25.7], [3.8, 0.0, 25.67], [3.77, 18.67, 28.15], [5.88, 1.71, 28.25], [3.74, 3.74, 7.35], [5.6, 5.6, 7.44], [5.61, 5.61, 9.88], [3.74, 3.74, 9.8], [3.74, 3.74, 12.47], [5.61, 5.61, 12.47], [5.61, 5.61, 15.12], [3.74, 3.74, 15.12], [3.74, 3.74, 17.76], [5.61, 5.61, 17.76], [5.61, 5.61, 20.41], [3.74, 3.74, 20.41], [3.74, 3.74, 23.05], [5.61, 5.61, 23.05], [5.62, 5.58, 25.71], [3.77, 3.76, 25.74], [3.69, 3.86, 28.32], [5.41, 5.76, 28.31], [3.74, 7.48, 7.35], [5.6, 9.34, 7.44], [5.61, 9.35, 9.88], [3.74, 7.48, 9.8], [3.74, 7.48, 12.47], [5.61, 9.35, 12.47], [5.61, 9.35, 15.12], [3.74, 7.48, 15.12], [3.74, 7.48, 17.76], [5.61, 9.35, 17.76], [5.61, 9.35, 20.41], [3.74, 7.48, 20.41], [3.74, 7.48, 23.05], [5.61, 9.35, 23.05], [5.66, 9.38, 25.65], [3.75, 7.5, 25.7], [3.71, 7.63, 28.07], [5.48, 9.54, 28.1], [3.74, 11.22, 7.35], [5.6, 13.08, 7.44], [5.61, 13.09, 9.88], [3.74, 11.22, 9.8], [3.74, 11.22, 12.47], [5.61, 13.09, 12.47], [5.61, 13.09, 15.12], [3.74, 11.22, 15.12], [3.74, 11.22, 17.76], [5.61, 13.09, 17.76], [5.61, 13.09, 20.41], [3.74, 11.22, 20.41], [3.74, 11.22, 23.05], [5.61, 13.09, 23.05], [5.59, 13.1, 25.6], [3.73, 11.25, 25.61], [3.83, 11.29, 28.16], [5.67, 13.14, 27.99], [3.74, 14.96, 7.35], [5.6, 16.82, 7.44], [5.61, 16.83, 9.88], [3.74, 14.97, 9.8], [3.74, 14.96, 12.47], [5.61, 16.83, 12.47], [5.61, 16.83, 15.12], [3.74, 14.96, 15.12], [3.74, 14.96, 17.76], [5.61, 16.83, 17.76], [5.61, 16.83, 20.41], [3.74, 14.96, 20.41], [3.74, 14.96, 23.05], [5.61, 16.83, 23.05], [5.59, 16.82, 25.59], [3.73, 14.96, 25.6], [3.56, 14.91, 28.16], [5.35, 16.66, 28.58], [0.34, 5.17, 48.65], [3.63, 8.51, 48.37], [2.55, 1.68, 48.31], [5.32, 6.4, 48.1], [6.25, 1.61, 48.04], [2.38, 6.5, 47.8], [0.64, 2.92, 47.68], [6.68, 5.71, 47.6], [2.82, 9.63, 47.53], [4.45, 2.95, 47.32], [5.88, 8.76, 47.32], [2.57, 4.35, 46.97], [1.5, 8.95, 46.94], [6.31, 4.39, 46.7], [0.03, 6.8, 46.69], [3.94, 10.07, 46.38], [2.92, 6.7, 45.49], [6.88, 9.99, 45.19], [0.68, 2.99, 45.17], [5.32, 7.91, 45.0], [4.42, 3.12, 44.94], [0.83, 7.98, 44.67], [2.51, 4.43, 44.5], [4.01, 7.22, 44.38], [0.27, 1.68, 44.29], [6.26, 4.48, 44.18], [4.6, 10.27, 44.04], [0.68, 5.77, 43.73], [1.56, 10.33, 43.67], [4.41, 5.92, 43.51], [3.16, 8.25, 43.46], [6.65, 2.21, 43.2], [0.24, 8.14, 42.25], [3.74, 2.11, 42.0], [2.48, 4.43, 41.94], [5.31, 9.34, 41.77], [6.23, 4.56, 41.72], [2.3, 9.39, 41.4], [0.65, 5.86, 41.27], [6.61, 8.64, 41.16], [2.87, 3.13, 41.06], [4.39, 5.9, 40.94], [6.04, 2.38, 40.82], [2.49, 7.21, 40.5], [1.57, 2.44, 40.44], [6.22, 7.34, 40.27], [7.48, 9.66, 40.22], [3.98, 3.63, 39.96], [2.92, 9.55, 39.02], [6.9, 3.52, 38.76], [0.67, 5.85, 38.71], [5.33, 10.75, 38.54], [4.41, 5.97, 38.48], [0.86, 10.81, 38.17], [2.51, 7.28, 38.03], [4.02, 10.06, 37.92], [0.28, 4.54, 37.83], [6.25, 7.32, 37.71], [4.6, 3.79, 37.58], [0.66, 8.63, 37.27], [1.59, 3.85, 37.21], [4.41, 8.75, 37.04], [3.16, 1.73, 36.99], [6.65, 5.05, 36.73], [0.24, 1.62, 35.78], [3.75, 4.98, 35.55], [2.57, 7.37, 35.45], [5.34, 2.83, 35.22], [6.23, 7.43, 35.25], [2.3, 2.89, 34.99], [0.66, 8.75, 34.87], [6.67, 2.14, 34.64], [2.91, 6.01, 34.63], [4.4, 8.78, 34.5], [6.07, 5.2, 34.4], [2.52, 10.12, 34.01], [1.55, 5.37, 34.09], [6.18, 10.24, 33.82], [0.05, 3.24, 33.79], [4.01, 6.46, 33.48], [2.89, 3.2, 32.69], [6.92, 6.45, 32.37], [0.56, 8.92, 32.41], [5.42, 4.08, 32.03], [4.35, 8.86, 31.97], [1.04, 4.62, 31.78], [2.45, 10.21, 31.64], [3.95, 3.64, 31.55], [0.29, 7.59, 31.55], [6.14, 10.29, 31.32], [4.72, 6.67, 31.17], [0.56, 2.67, 30.75], [1.64, 7.01, 30.94], [3.97, 2.38, 30.52], [3.26, 4.85, 30.74], [6.67, 8.07, 30.45], [0.34, 14.52, 48.65], [3.63, 17.86, 48.37], [2.55, 11.03, 48.31], [5.32, 15.75, 48.1], [6.25, 10.96, 48.04], [2.38, 15.85, 47.8], [0.64, 12.27, 47.68], [6.68, 15.06, 47.6], [2.82, 0.28, 47.53], [4.45, 12.3, 47.32], [5.88, 18.11, 47.32], [2.57, 13.7, 46.97], [1.5, 18.3, 46.94], [6.31, 13.74, 46.7], [0.03, 16.15, 46.69], [3.94, 0.72, 46.38], [2.92, 16.05, 45.49], [6.88, 0.64, 45.19], [0.68, 12.34, 45.17], [5.32, 17.26, 45.0], [4.42, 12.47, 44.94], [0.83, 17.33, 44.67], [2.51, 13.78, 44.5], [4.01, 16.57, 44.38], [0.27, 11.03, 44.29], [6.26, 13.83, 44.18], [4.6, 0.92, 44.04], [0.68, 15.12, 43.73], [1.56, 0.97, 43.67], [4.41, 15.27, 43.51], [3.16, 17.6, 43.46], [6.65, 11.56, 43.2], [0.24, 17.49, 42.25], [3.74, 11.46, 42.0], [2.48, 13.79, 41.94], [5.31, 18.69, 41.77], [6.23, 13.91, 41.72], [2.3, 0.04, 41.4], [0.65, 15.22, 41.27], [6.61, 18.0, 41.16], [2.87, 12.48, 41.06], [4.39, 15.26, 40.94], [6.04, 11.73, 40.82], [2.49, 16.56, 40.5], [1.57, 11.79, 40.44], [6.22, 16.69, 40.27], [7.48, 0.31, 40.22], [3.98, 12.98, 39.96], [2.92, 0.2, 39.02], [6.9, 12.88, 38.76], [0.67, 15.2, 38.71], [5.33, 1.4, 38.54], [4.41, 15.33, 38.48], [0.86, 1.46, 38.17], [2.51, 16.63, 38.03], [4.02, 0.71, 37.92], [0.28, 13.89, 37.83], [6.25, 16.67, 37.71], [4.6, 13.14, 37.58], [0.66, 17.98, 37.27], [1.59, 13.2, 37.21], [4.41, 18.1, 37.04], [3.16, 11.08, 36.99], [6.65, 14.4, 36.73], [0.24, 10.97, 35.78], [3.72, 14.33, 35.45], [2.56, 16.71, 35.39], [5.36, 12.28, 35.29], [6.17, 16.79, 35.34], [2.32, 12.32, 34.95], [0.66, 17.99, 34.77], [6.64, 11.54, 34.69], [2.9, 15.39, 34.5], [4.44, 18.12, 34.32], [6.06, 14.67, 34.35], [2.48, 0.75, 33.98], [1.56, 14.69, 33.94], [6.35, 0.86, 33.69], [0.05, 12.55, 33.76], [4.05, 15.87, 33.44], [3.02, 12.58, 32.59], [6.67, 16.73, 32.71], [1.75, 17.28, 32.36], [5.56, 13.68, 31.99], [4.36, 18.49, 31.63], [0.97, 13.65, 31.66], [2.26, 0.87, 31.59], [4.14, 13.11, 31.47], [0.38, 16.97, 31.6], [6.08, 1.48, 31.13], [4.91, 16.31, 31.02], [0.61, 11.51, 30.81], [0.22, 15.66, 30.64], [4.31, 11.68, 30.65], [3.36, 14.3, 30.68], [0.08, 18.36, 30.75]], "relaxed_positions_A": [[0.0, 0.0, 7.35], [1.86, 1.86, 7.44], [1.87, 1.87, 9.88], [7.48, 0.0, 9.8], [0.0, 0.0, 12.47], [1.87, 1.87, 12.47], [1.87, 1.87, 15.12], [0.0, 0.0, 15.12], [0.0, 0.0, 17.76], [1.87, 1.87, 17.76], [1.87, 1.87, 20.41], [0.0, 0.0, 20.41], [0.0, 0.0, 23.05], [1.87, 1.87, 23.05], [1.92, 1.88, 25.72], [7.41, 18.63, 25.7], [0.14, 18.58, 28.31], [1.84, 1.66, 28.11], [0.0, 3.74, 7.35], [1.86, 5.6, 7.44], [1.87, 5.61, 9.88], [7.48, 3.74, 9.8], [0.0, 3.74, 12.47], [1.87, 5.61, 12.47], [1.87, 5.61, 15.12], [0.0, 3.74, 15.12], [0.0, 3.74, 17.76], [1.87, 5.61, 17.76], [1.87, 5.61, 20.41], [0.0, 3.74, 20.41], [0.0, 3.74, 23.05], [1.87, 5.61, 23.05], [1.88, 5.58, 25.73], [7.44, 3.7, 25.76], [0.13, 3.5, 28.41], [1.7, 5.41, 28.1], [0.0, 7.48, 7.35], [1.86, 9.34, 7.44], [1.87, 9.35, 9.88], [7.48, 7.48, 9.8], [0.0, 7.48, 12.47], [1.87, 9.35, 12.47], [1.87, 9.35, 15.12], [0.0, 7.48, 15.12], [0.0, 7.48, 17.76], [1.87, 9.35, 17.76], [1.87, 9.35, 20.41], [0.0, 7.48, 20.41], [0.0, 7.48, 23.05], [1.87, 9.35, 23.05], [1.88, 9.41, 25.72], [7.43, 7.44, 25.83], [0.15, 7.37, 28.38], [1.86, 9.42, 28.18], [0.0, 11.22, 7.35], [1.86, 13.08, 7.44], [1.87, 13.09, 9.88], [7.48, 11.22, 9.8], [0.0, 11.22, 12.47], [1.87, 13.09, 12.47], [1.87, 13.09, 15.12], [0.0, 11.22, 15.12], [0.0, 11.22, 17.76], [1.87, 13.09, 17.76], [1.87, 13.09, 20.41], [0.0, 11.22, 20.41], [0.0, 11.22, 23.05], [1.87, 13.09, 23.05], [1.85, 13.09, 25.66], [0.05, 11.18, 25.69], [0.11, 11.31, 28.34], [1.56, 13.21, 28.09], [0.0, 14.96, 7.35], [1.86, 16.82, 7.44], [1.87, 16.83, 9.88], [7.48, 14.97, 9.8], [0.0, 14.96, 12.47], [1.87, 16.83, 12.47], [1.87, 16.83, 15.12], [0.0, 14.96, 15.12], [0.0, 14.96, 17.76], [1.87, 16.83, 17.76], [1.87, 16.83, 20.41], [0.0, 14.96, 20.41], [0.0, 14.96, 23.05], [1.87, 16.83, 23.05], [1.84, 16.81, 25.66], [7.36, 15.07, 25.69], [7.31, 14.94, 28.3], [2.04, 16.92, 28.04], [3.74, 0.0, 7.35], [5.6, 1.86, 7.44], [5.61, 1.87, 9.88], [3.74, 0.0, 9.8], [3.74, 0.0, 12.47], [5.61, 1.87, 12.47], [5.61, 1.87, 15.12], [3.74, 0.0, 15.12], [3.74, 0.0, 17.76], [5.61, 1.87, 17.76], [5.61, 1.87, 20.41], [3.74, 0.0, 20.41], [3.74, 0.0, 23.05], [5.61, 1.87, 23.05], [5.67, 1.86, 25.79], [3.79, 0.03, 25.77], [3.76, 18.68, 28.26], [5.91, 1.68, 28.39], [3.74, 3.74, 7.35], [5.6, 5.6, 7.44], [5.61, 5.61, 9.88], [3.74, 3.74, 9.8], [3.74, 3.74, 12.47], [5.61, 5.61, 12.47], [5.61, 5.61, 15.12], [3.74, 3.74, 15.12], [3.74, 3.74, 17.76], [5.61, 5.61, 17.76], [5.61, 5.61, 20.41], [3.74, 3.74, 20.41], [3.74, 3.74, 23.05], [5.61, 5.61, 23.05], [5.65, 5.59, 25.78], [3.78, 3.79, 25.86], [3.7, 3.89, 28.46], [5.39, 5.78, 28.61], [3.74, 7.48, 7.35], [5.6, 9.34, 7.44], [5.61, 9.35, 9.88], [3.74, 7.48, 9.8], [3.74, 7.48, 12.47], [5.61, 9.35, 12.47], [5.61, 9.35, 15.12], [3.74, 7.48, 15.12], [3.74, 7.48, 17.76], [5.61, 9.35, 17.76], [5.61, 9.35, 20.41], [3.74, 7.48, 20.41], [3.74, 7.48, 23.05], [5.61, 9.35, 23.05], [5.68, 9.39, 25.74], [3.77, 7.5, 25.88], [3.77, 7.69, 28.21], [5.42, 9.58, 28.17], [3.74, 11.22, 7.35], [5.6, 13.08, 7.44], [5.61, 13.09, 9.88], [3.74, 11.22, 9.8], [3.74, 11.22, 12.47], [5.61, 13.09, 12.47], [5.61, 13.09, 15.12], [3.74, 11.22, 15.12], [3.74, 11.22, 17.76], [5.61, 13.09, 17.76], [5.61, 13.09, 20.41], [3.74, 11.22, 20.41], [3.74, 11.22, 23.05], [5.61, 13.09, 23.05], [5.6, 13.11, 25.66], [3.7, 11.27, 25.7], [3.85, 11.34, 28.29], [5.63, 13.16, 28.05], [3.74, 14.96, 7.35], [5.6, 16.82, 7.44], [5.61, 16.83, 9.88], [3.74, 14.97, 9.8], [3.74, 14.96, 12.47], [5.61, 16.83, 12.47], [5.61, 16.83, 15.12], [3.74, 14.96, 15.12], [3.74, 14.96, 17.76], [5.61, 16.83, 17.76], [5.61, 16.83, 20.41], [3.74, 14.96, 20.41], [3.74, 14.96, 23.05], [5.61, 16.83, 23.05], [5.59, 16.83, 25.63], [3.7, 14.96, 25.67], [3.52, 14.93, 28.27], [5.27, 16.64, 28.82], [0.34, 5.17, 48.79], [3.63, 8.5, 48.51], [2.55, 1.68, 48.45], [5.32, 6.39, 48.24], [6.25, 1.6, 48.18], [2.38, 6.5, 47.93], [0.64, 2.92, 47.82], [6.68, 5.7, 47.74], [2.82, 9.63, 47.67], [4.45, 2.95, 47.45], [5.88, 8.76, 47.45], [2.57, 4.35, 47.11], [1.5, 8.95, 47.07], [6.31, 4.38, 46.84], [0.03, 6.79, 46.83], [3.94, 10.07, 46.52], [2.92, 6.7, 45.63], [6.88, 9.99, 45.33], [0.68, 2.99, 45.3], [5.32, 7.91, 45.14], [4.42, 3.12, 45.08], [0.83, 7.98, 44.81], [2.51, 4.42, 44.64], [4.01, 7.22, 44.52], [0.27, 1.67, 44.43], [6.26, 4.48, 44.32], [4.6, 10.27, 44.18], [0.68, 5.77, 43.87], [1.56, 10.32, 43.81], [4.41, 5.92, 43.64], [3.16, 8.24, 43.6], [6.65, 2.21, 43.34], [0.24, 8.14, 42.39], [3.74, 2.11, 42.14], [2.48, 4.43, 42.08], [5.31, 9.33, 41.91], [6.23, 4.56, 41.86], [2.3, 9.39, 41.54], [0.65, 5.86, 41.41], [6.61, 8.64, 41.29], [2.87, 3.12, 41.2], [4.39, 5.9, 41.08], [6.04, 2.37, 40.95], [2.49, 7.21, 40.64], [1.57, 2.44, 40.58], [6.22, 7.34, 40.41], [7.48, 9.66, 40.36], [3.98, 3.62, 40.1], [2.92, 9.55, 39.16], [6.9, 3.52, 38.9], [0.67, 5.85, 38.85], [5.33, 10.75, 38.68], [4.4, 5.97, 38.62], [0.86, 10.81, 38.3], [2.51, 7.28, 38.17], [4.02, 10.06, 38.06], [0.28, 4.54, 37.96], [6.25, 7.32, 37.85], [4.6, 3.79, 37.72], [0.66, 8.62, 37.41], [1.59, 3.85, 37.34], [4.41, 8.75, 37.17], [3.16, 1.73, 37.13], [6.65, 5.04, 36.87], [0.24, 1.62, 35.92], [3.74, 4.96, 35.69], [2.55, 7.35, 35.61], [5.32, 2.82, 35.37], [6.24, 7.42, 35.39], [2.27, 2.89, 35.13], [0.66, 8.74, 34.99], [6.66, 2.13, 34.79], [2.9, 6.0, 34.76], [4.39, 8.74, 34.62], [6.04, 5.18, 34.52], [2.53, 10.1, 34.15], [1.53, 5.36, 34.22], [6.17, 10.22, 33.98], [0.03, 3.24, 33.94], [3.99, 6.45, 33.62], [2.88, 3.18, 32.83], [6.9, 6.45, 32.48], [0.59, 8.9, 32.55], [5.41, 4.07, 32.17], [4.35, 8.85, 32.09], [1.03, 4.61, 31.93], [2.47, 10.21, 31.78], [3.94, 3.63, 31.69], [0.28, 7.59, 31.65], [6.16, 10.29, 31.5], [4.75, 6.63, 31.23], [0.57, 2.65, 30.91], [1.59, 6.98, 30.99], [3.96, 2.38, 30.65], [3.23, 4.84, 30.88], [6.67, 8.12, 30.56], [0.34, 14.52, 48.79], [3.63, 17.85, 48.51], [2.55, 11.03, 48.45], [5.32, 15.75, 48.24], [6.25, 10.95, 48.18], [2.38, 15.85, 47.93], [0.64, 12.27, 47.82], [6.68, 15.06, 47.74], [2.82, 0.28, 47.67], [4.45, 12.3, 47.45], [5.88, 18.11, 47.45], [2.57, 13.7, 47.11], [1.5, 18.3, 47.07], [6.31, 13.74, 46.84], [0.03, 16.14, 46.83], [3.94, 0.72, 46.52], [2.92, 16.05, 45.63], [6.88, 0.63, 45.33], [0.68, 12.34, 45.3], [5.32, 17.26, 45.14], [4.42, 12.47, 45.08], [0.83, 17.33, 44.81], [2.51, 13.78, 44.64], [4.01, 16.57, 44.52], [0.27, 11.03, 44.43], [6.26, 13.83, 44.32], [4.6, 0.92, 44.18], [0.68, 15.12, 43.87], [1.56, 0.97, 43.81], [4.41, 15.27, 43.64], [3.16, 17.6, 43.6], [6.65, 11.56, 43.34], [0.24, 17.49, 42.39], [3.74, 11.46, 42.14], [2.48, 13.78, 42.08], [5.31, 18.68, 41.91], [6.23, 13.91, 41.86], [2.3, 0.03, 41.54], [0.65, 15.21, 41.41], [6.61, 17.99, 41.29], [2.87, 12.47, 41.2], [4.39, 15.25, 41.08], [6.04, 11.72, 40.95], [2.49, 16.56, 40.64], [1.57, 11.79, 40.58], [6.22, 16.69, 40.41], [7.48, 0.31, 40.36], [3.98, 12.97, 40.1], [2.92, 0.2, 39.16], [6.9, 12.87, 38.9], [0.67, 15.2, 38.85], [5.33, 1.39, 38.68], [4.4, 15.32, 38.62], [0.86, 1.46, 38.3], [2.51, 16.63, 38.17], [4.02, 0.7, 38.06], [0.28, 13.89, 37.96], [6.25, 16.67, 37.85], [4.6, 13.14, 37.72], [0.66, 17.98, 37.41], [1.59, 13.2, 37.34], [4.41, 18.1, 37.17], [3.16, 11.08, 37.13], [6.65, 14.39, 36.87], [0.24, 10.97, 35.92], [3.7, 14.31, 35.6], [2.54, 16.69, 35.56], [5.34, 12.28, 35.44], [6.17, 16.79, 35.49], [2.3, 12.31, 35.08], [0.65, 17.98, 34.88], [6.63, 11.54, 34.83], [2.88, 15.38, 34.66], [4.42, 18.12, 34.44], [6.04, 14.66, 34.49], [2.47, 0.75, 34.13], [1.54, 14.68, 34.08], [6.35, 0.85, 33.82], [0.04, 12.54, 33.9], [4.04, 15.85, 33.6], [3.03, 12.56, 32.74], [6.69, 16.68, 32.85], [1.75, 17.3, 32.54], [5.56, 13.68, 32.15], [4.36, 18.5, 31.81], [0.97, 13.65, 31.81], [2.25, 0.89, 31.73], [4.14, 13.09, 31.62], [0.39, 16.96, 31.75], [6.07, 1.46, 31.23], [4.89, 16.29, 31.16], [0.62, 11.51, 30.96], [0.29, 15.66, 30.76], [4.33, 11.68, 30.79], [3.34, 14.27, 30.82], [0.09, 18.34, 30.9]], "largest_force_eV_per_A": 0.038}, "notes_on_the_results": {"warnings": ["The joined cell has rearranged, moving an atom of O in La₂SiO₅ by 1.5 Å, and another search could end elsewhere."]}, "run_times": ["structure search with the learned potential PET-MAD and D3 (372 atoms): 1,385 s on 16 vCPUs (AMD EPYC).", "r²SCAN+rVV10 potentials and edges of a bulk crystal in our DFT code, 2 runs (2 to 32 atoms): 3 to 19 s each on 16 vCPUs (AMD EPYC, Intel Xeon).", "HSE06 band edges of a bulk crystal in our DFT code (2 atoms): 4 s on 16 vCPUs (AMD EPYC).", "HSE06 band edges of a bulk crystal in our DFT code (32 atoms): 12 s on 60 vCPUs (AMD EPYC).", "r²SCAN+rVV10 relaxation of a slab in our DFT code (372 atoms): 1,310 s on 60 vCPUs (Intel Xeon).", "r²SCAN+rVV10 single point of a slab in our DFT code (372 atoms): 507 s on 60 vCPUs (AMD EPYC).", "r²SCAN+rVV10 relaxation of a slab in our DFT code, 2 runs (180 to 192 atoms): 235 to 906 s each on 16 vCPUs (Intel Xeon).", "r²SCAN+rVV10 single point of a slab in our DFT code, 2 runs (180 to 192 atoms): 304 to 613 s each on 16 vCPUs (Intel Xeon)."]}